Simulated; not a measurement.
{"film": "amorphous In–Ga–Zn oxide (In:Ga:Zn = 5:1:3)", "defect": "an added O₂ molecule", "series": "O₂ molecules in amorphous In–Ga–Zn oxide (In:Ga:Zn = 5:1:3), from site to site", "method": "Plane-wave PAW DFT in our DFT code, at the one k-point (¼, ¼, ¼) and at the film's own fixed lattice. r²SCAN found the structures, with the middle of a smooth cutoff at 330 eV in the searches and then at 540 eV. HSE06, DD-PBE0 and HISS are single points at those structures, at 510 eV. DD-PBE0 has 1/ε∞ = 0.255 of exact exchange, by the film's calculated ε∞, and HISS is a double range-separated hybrid. An even number of electrons was relaxed without spin, and then tested for a lower magnetic state in r²SCAN, but not in the hybrids. \"HSE06, relaxed\" is no single point, but has each structure converged again in HSE06. At each charge DFT relaxed starting structures about the site. Where a first round of those gave a form of the wanted sort, with an even number of electrons, a learned potential proposed more. The lowest form of that sort was taken, which needn't be the lowest in the cell. Where hops were searched, it then settled, step by step, into any lower minimum that it reaches with its charge kept, either over less than 0.2 eV or, if that minimum is no hop away, by a way no higher than its lowest hop. The film wasn't annealed about it. The two added O stay bonded: as a molecule at 0, a superoxide at −1 and a peroxide at −2. Unlike other even forms, the molecule was relaxed with spin, as a triplet, and has to keep at least 1.4 of its spin of 2 on its own atoms. Two separate added O may lie lower, and so may the charge −4, as two oxide ions. The first starts lay within about 3.5 Å of the chosen O, and were followed wherever they relaxed to. No dispersion correction was added, which would lower a molecule's energy in the film. Its turning and rattling are treated as harmonic vibrations, which is crude in a wide void. A hop moves the defect by over 1.5 Å, or changes which anions are bonded to each other. It keeps its charge all the way, and in r²SCAN has a barrier back of at least 0.15 eV. Ways on which the charge leaves for a band weren't aimed at, and don't count. A hop may only cross the void that it's in, and leaving that can take several times as much, so the lowest doesn't show how mobile it is. It starts beside its cell's widest void, so the barriers to leaving that are probably higher than those between narrower places. Only the triplet's moves to other voids were aimed at, and at most sites only to those in which the molecule has at least 1.6 of its spin. That shuts out narrow voids, and any where it shares its spin with the film's O. A way counts if it keeps 1.4 at every minimum, though it may have less at a saddle. Splitting, or bonding to the film's O as a singlet, may be easier. A hop's barrier is r²SCAN's highest saddle over the start, with no zero-point energy or correction for images. Where it has several, those within 0.1 eV of that one were tested too, and some lower ones, as where its prefactor is large. Its rate adds the waiting time over any of them that lengthens the wait by a quarter or more in some method. An untested one may still be the slowest. A rate is along that one way, and counts no time in any minimum but the start. A hop's end may fall further. A single hop may be undone, so these aren't the activation energies of diffusion. Climbing-image nudged elastic bands (NEBs) ran towards the likeliest neighbouring minima. A saddle was sought at each hump, and any that converged was relaxed down both sides, until saddles, or NEBs with no hump, joined the two ends, or a few rounds had run. The lowest hops found are given, with each sort of end in turn. Rates are from harmonic transition-state theory with quantum modes and no thermal expansion, times Skodje and Truhlar's tunnelling factor for a parabolic barrier. A prefactor is one saddle's rate divided by exp(−barrier/kT), so it includes the zero-point energy, which the barrier leaves out. Every method's rate has r²SCAN's prefactor, in which any other mode within 15 cm⁻¹ of zero counts as 15. The modes are the whole cell's, at the lower cutoff. Structures and charges are r²SCAN's. A way that was still unjoined after a few rounds of NEBs was dropped, unless those put it under every joined hop, in which case more were run. In, Ga and Zn count as bonded to O, F or N within 2.65, 2.35 and 2.5 Å, and to Cl within 0.35 more. Two anions are bonded within 2.1 Å, or 2.3 with Cl. A metal's count of O leaves out an added O₂. Its bond to O is broken or made if it passes that length by 0.15 Å on both sides.", "film's_making": "The film is modelled by 6 cubic, periodic and stoichiometric cells of 168 atoms, with no surface and no hydrogen of their own. A learned potential cooled each from a melt, at 10 K/ps from 1,900 to 700 K, at no pressure. 2 more of this film's cells were dropped for beginning to crystallise. r²SCAN relaxed the cells to zero pressure, though a cube keeps a shear stress of about 1 GPa, and aged them: it put a vacancy (neutral, and +2) or a proton at each O, or a hydride beside each metal atom, relaxed, undid that and relaxed again, and kept any form that was over 0.04 eV lower with no O–O or metal–metal bond. A wider search can still find lower ones. A sputtered or ALD film isn't made so, and its structure may differ.", "known_errors": "At 14 sites of seven such defects in two compositions, r²SCAN's search was repeated with about twice the starts and paths. Two, of F and Cl in an O's place, found lower starts and hadn't ended. Of the others' 14 lowest barriers, eight stayed within 0.05 eV, and six fell, by 3 to 23%, so a lower hop is often missed. Converged again in cells four times as large, in r²SCAN at the lower cutoff, 13 barriers moved by 0.06 eV (root mean square; 4% of their mean), and one of them by about 20%. Another, which moves 26 atoms, didn't converge there. At the same structures, 94 r²SCAN barriers, none of them O₂'s, differed in VASP by 0.05 eV (root mean square; 4% of their mean), and the oxide ion's by 9%. Against the RPA at the same structures, 131 barriers of F, Cl, N₂ and the oxide ion differed by 8% in r²SCAN, 4% in HSE06, 5% in DD-PBE0 and 14% in HISS (root mean squares, over their mean of 1.3 eV). These defects' prefactors weren't tested, and nor was the harmonic approximation.", "lab_check": "We know of no measured barrier or rate that is surely this defect's, so these values are unchecked.", "cell": {"atoms": "In40 Ga8 Zn24 O96", "side_Å": 12.97, "film's_density_g/cm³": 6.31}, "site": "cell 2, site 94, an O that was chosen beside its cell's widest void, though its defect then led to a lower form of the cell", "charges": [{"charge": "0", "start": {"it_is": "a triplet O₂ molecule", "bonds": ["O–O at 1.225 Å"], "its_anions": [{"atom": "O", "its_metals_(and_how_many_O_each_has)": "none", "Bader_charge_e": -0.02, "spin": 0.94}, {"atom": "O", "its_metals_(and_how_many_O_each_has)": "In at 2.59 Å (5 O)", "Bader_charge_e": -0.18, "spin": 0.78}]}, "other_charges'_lowest_forms,_with_electrons_at_the_conduction_edge": {"−1": {"away_Å": 0.4, "over_this_start,_with_that_move_but_no_barrier_eV": {"r²SCAN": -0.23, "HSE06": -0.41, "DD-PBE0": -0.73, "HISS": -0.87, "HSE06, relaxed": -0.47}}, "−2": {"away_Å": 0.5, "over_this_start,_with_that_move_but_no_barrier_eV": {"r²SCAN": 0.14, "HSE06": -0.24, "DD-PBE0": -0.88, "HISS": -1.19}}}, "search": "12 relaxations at neighbouring places, 6 NEBs and 5 saddles, some of which may be the same", "hops": [{"hop": "O₂ moves to another place", "its_move_Å": 4.61, "saddles_on_the_way": 1, "film's_change": {"furthest_move": "O by 4.81 Å", "move_over_0.5_Å": "7 O, 2 Zn and 1 In", "bonds_broken": "1 In–O and 3 Zn–O", "bonds_made": "4 In–O and 2 Zn–O"}, "saddle": {"its_unstable_mode_moves_most": "O", "bonds": ["O–O at 1.233 Å"], "its_anions": [{"atom": "O", "its_metals_(and_how_many_O_each_has)": "none", "Bader_charge_e": -0.11, "spin": 0.85}, {"atom": "O", "its_metals_(and_how_many_O_each_has)": "none", "Bader_charge_e": -0.13, "spin": 0.84}], "atoms_within_3.5_Å_of_the_moving_O_xyz": "O 0.00 0.00 0.00; O -0.18 0.69 1.01; O -0.59 1.95 -1.28; O 1.87 -1.63 -0.81; In 2.42 -0.43 1.06; O -1.44 -2.27 -0.23; O 2.02 1.62 0.91; O 0.86 -1.43 2.32; In -1.35 -1.63 1.95; In -2.41 1.68 -0.05; O -2.25 0.25 1.99; Zn -1.84 -1.37 -1.98; O -3.09 -0.15 -1.01; In 0.49 3.28 0.10; In 0.33 -3.22 -0.79", "imaginary_wavenumber_cm⁻¹": 99}, "end": {"it_is": "a triplet O₂ molecule", "bonds": ["O–O at 1.219 Å"], "its_anions": [{"atom": "O", "its_metals_(and_how_many_O_each_has)": "Zn at 2.47 Å (4 O)", "Bader_charge_e": -0.12, "spin": 0.84}, {"atom": "O", "its_metals_(and_how_many_O_each_has)": "none", "Bader_charge_e": -0.1, "spin": 0.84}]}, "end_over_the_start_eV": {"r²SCAN": 1.08, "HSE06": 1.27, "DD-PBE0": 1.28, "HISS": 1.49, "HSE06, relaxed": 1.24}, "barrier_eV": {"r²SCAN": 1.67, "HSE06": 1.84, "DD-PBE0": 1.84, "HISS": 2.07, "HSE06, relaxed": 1.82}, "barrier's_range_across_methods": {"eV": 0.41, "percent_of_their_mean": 22}, "zero-point_change_eV": -0.06, "rates": {"100 °C": {"prefactor_THz": 160.0, "log10_of_the_rate_per_second": {"r²SCAN": -8.3, "HSE06": -10.6, "DD-PBE0": -10.7, "HISS": -13.8, "HSE06, relaxed": -10.4}, "range_in_decades": 5.5}, "250 °C": {"prefactor_THz": 130.0, "log10_of_the_rate_per_second": {"r²SCAN": -2.0, "HSE06": -3.6, "DD-PBE0": -3.7, "HISS": -5.9, "HSE06, relaxed": -3.4}, "range_in_decades": 3.9}, "400 °C": {"prefactor_THz": 120.0, "log10_of_the_rate_per_second": {"r²SCAN": 1.6, "HSE06": 0.3, "DD-PBE0": 0.3, "HISS": -1.5, "HSE06, relaxed": 0.4}, "range_in_decades": 3.0}}}], "notes": ["r²SCAN's search found a way at about 0.97 eV on which its charge or spin doesn't stay in place, and which isn't counted.", "In r²SCAN, HSE06, DD-PBE0, HISS and relaxed HSE06, another charge's lowest form lies under the top of every hop that was found, so it may sooner change its charge in a film that has free electrons. Doing so in place may take more."]}], "note_on_the_runs": "A run of rough relaxations has up to four, with the time of all and the steps of the longest.", "run_times": ["rough r²SCAN relaxations of a search, in our DFT code, 3 runs (170 atoms): 1,119 to 1,682 s each on 8 vCPUs (AMD EPYC 9755, Intel Xeon).", "rough r²SCAN bands, with their saddles and descents, in our DFT code, 6 runs (170 atoms): 514 to 10,934 s each on 8 vCPUs (AMD EPYC, AMD EPYC 9755, Intel Xeon).", "r²SCAN saddle search and single point, in our DFT code (170 atoms): 613 s on 16 vCPUs (AMD EPYC).", "single points in HSE06, DD-PBE0, HISS, with the search for lower states, in our DFT code, 2 runs (170 atoms): 172 to 291 s each on one H100.", "HSE06 saddle search and single point, in our DFT code (170 atoms): 95 s on one H100.", "r²SCAN relaxation and single point, in our DFT code (170 atoms): 513 s on 16 vCPUs (AMD EPYC).", "HSE06 relaxation and single point, in our DFT code (170 atoms): 84 s on one H100.", "the whole cell's rough r²SCAN force constants, by finite differences, in our DFT code, 2 runs (170 atoms): 324 to 325 s each on one H100."]}